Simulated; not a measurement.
{"material": "F-43m BN(111)B on R-3m Ca₂AsI(0001)", "family": "junctions of semiconductors and insulators", "design": {"substrate": "Ca2AsI", "film": "BN F-43m", "fit": 1}, "method": "One abrupt interface between two stoichiometric slabs in vacuum, at 0 K, with the film strained to the substrate. Indices are on the axes of each space group's standard setting. Each crystal was relaxed beforehand in r²SCAN+rVV10 in VASP. The learned potential PET-MAD ranked its faces and endings, and with D3 chose the arrangement, and but for magnetic metals and some other magnets set the film's thinning and inner displacements and each slab's far face, which DFT holds as they are. r²SCAN+rVV10 in our DFT code (PAW, 480 eV, dipole correction) relaxed up to 6 Å on each side of the interface, and the same atoms of each slab alone, for up to three pairs of endings. The values are those of the pair with the highest work of separation less the cost of its two cuts, which is the potential's less what the bare slabs gain in DFT. Band edges are those of the unstrained bulk crystals in HSE06, plus any spin–orbit shift from r²SCAN in VASP, lined up by the atoms' potentials in each slab's middle, and followed to the interface along any field there.", "check_against_measurements": {"summary": "The valence offsets were compared with published measurements on 103 pairs, whatever face was measured, and the conduction offsets on 40, many of them derived from measured gaps. They were 0.91 and 0.93 eV off (root mean square). Half of the valence offsets were within 0.38 eV, but 19 missed by over 1 eV, and the worst by 3.9 eV. Sorted afterwards, those with a face that is said to be made neutral by a partly filled plane, or with a warning of a field, did no better than predicting no change, and those with a gap of over 6 eV were about 1.2 eV off. The work and the dipole are unchecked. About a fifth of the library was added after this comparison: most of its magnets, ordered alloys and semimetals, every crystal of over 24 atoms, and those with Pr, Nd or a noble gas.", "properties": {"valence offset": {"bar": "missed, with a mean error in a change of 0.92 eV, against a bar of 0.35 and 1.76 for predicting no change", "least_change_taken_as_resolved": "0.95 eV"}, "conduction offset": {"bar": "missed, with a mean error in a change of 0.70 eV, against a bar of 0.35 and 1.42 for predicting no change", "least_change_taken_as_resolved": "0.95 eV"}}}, "known_limit": "Our DFT code often warns that a k-mesh, which is shifted off Γ, lacks the crystal's symmetry. For 107 bulk crystals with that warning, the HSE06 gaps were within 0.1 eV of VASP's. Its effect on the slabs is untested.", "warnings": ["Nothing tests how far the two crystals would react in time, or whether this interface could be grown. Other faces, endings or oxygen contents can give very different values."], "caution": "Some of these results are doubtful; see the notes after them.", "substrate": {"formula": "Ca2AsI", "space_group": "R-3m", "lattice_lengths_A": [4.372, 4.372, 22.211], "face": "(0001)", "cells_in_the_ending": 2, "outer_planes_before_relaxing": "I, Ca₂ at 2.3 Å", "on_the_relaxed_bare_face": "each element's outermost atom lies at a depth of 0.0 Å for I, 2.0 Å for Ca and 3.4 Å for As", "hse06_gap_eV": 2.1, "r2scan_rvv10_gap_without_spin_orbit_coupling_eV": 1.8, "spin_orbit_coupling_included": true, "bare_ionisation_energy_eV": 5.05, "bare_electron_affinity_eV": 2.95}, "film": {"formula": "BN", "space_group": "F-43m", "lattice_lengths_A": [3.611, 3.611, 3.611], "face": "(111)B", "cells_in_the_ending": 4, "outer_planes_before_relaxing": "B, N₄ at 1.6 Å, B₄ at 2.1 Å", "on_the_relaxed_bare_face": "each element's outermost atom lies at a depth of 0.0 Å for B and 0.7 Å for N", "note": "The lattice lengths are the unstrained crystal's, and the bare levels the strained film's.", "hse06_gap_eV": 5.79, "r2scan_rvv10_gap_without_spin_orbit_coupling_eV": 4.96, "spin_orbit_coupling_included": false, "bare_ionisation_energy_eV": 6.45, "bare_electron_affinity_eV": 0.66}, "fit": "12 cells of BN(111)B on 4 of Ca₂AsI(0001), with [11-2] along [1-210], in 66.2 Å² and 264 atoms; the film is strained by −1.1% and −1.1% in the plane and +0.3% along its normal", "values": {"valence_offset_eV": -0.2, "conduction_offset_eV": 3.48, "work_of_separation_J_per_m2": 0.37, "shortest_distance_across_A": 2.35, "interface_dipole_eV": 1.2, "alignment": "straddling (type I), with the lower conduction edge in Ca₂AsI and the higher valence edge in Ca₂AsI"}, "standard_errors": {"valence_offset_eV": 0.05, "conduction_offset_eV": 0.05, "interface_dipole_eV": 0.05}, "definitions": {"valence_offset_eV": "The film's valence edge less the substrate's.", "conduction_offset_eV": "The film's conduction edge less the substrate's.", "work_of_separation_J_per_m2": "The energy to part the interface into two relaxed slabs, with the film still strained.", "shortest_distance_across_A": "The shortest distance between an atom of the substrate and one of the film.", "interface_dipole_eV": "How far joining raises the film's levels against the substrate's, from where a common vacuum level puts them.", "standard_errors": "Rough allowances for tied endings, a field in a slab, charge in r²SCAN's bands or a semimetal's gap on the k-mesh. They aren't statistical, and leave out the method's own error."}, "search": ["the learned potential PET-MAD, with D3's dispersion, relaxed 32 placings of 2 pairs of endings, and has a work of separation of 0.37 J/m² for this one", "Ca₂AsI(0001) is made neutral by a partly filled outer plane, and ends, before relaxing and in 2 cells of its face, in I, Ca₂ at 2.3 Å", "BN(111)B is made neutral by a partly filled outer plane, and ends, before relaxing and in 4 cells of its face, in B, N₄ at 1.6 Å, B₄ at 2.1 Å"], "other_endings": ["in the same DFT with BN ending in N₃, B₄ at 0.5 Å, N₄ at 2.1 Å, B₄ at 2.6 Å, which ranks 0.66 J/m² behind: valence offset −2.22 eV, conduction offset +1.47 eV, dipole +1.76 eV and work of separation 0.23 J/m², with a bare ionisation energy of 9.02 eV for BN and N–I nearest across (its joined cell's furthest atom, of I, moved 0.38 Å; less sure, for a field in a slab, next to no gap in the joined cell and states deep in a bare slab's gap)"], "bonding": "shortest distance across 2.35 Å (B–I, the film's atom first); contacts within 1.17 times their covalent radii and 0.7 Å of both atoms' shortest: B–I 1.5 per nm² at 2.35 Å", "structure": {"cell_A": [[-8.744, 0.0, 0.0], [4.372, -7.572, 0.0], [0.0, 0.0, 56.0]], "symbols": "I Ca Ca As As Ca Ca I I Ca Ca As As Ca Ca I I Ca Ca As As Ca Ca I I Ca Ca As As Ca Ca I I Ca Ca As As Ca Ca I I Ca Ca As As Ca Ca I B B B N N N N B B B B N N N N B B B B N N N N B B B B N N N N B B B B N N N N B B B B N N N N B B B B N N N N B B B B N N N N B B B B N N N N B B B B N N N N B B B B N N N N B B B B N N N N B B B B N N N N B B B B N N N N B B B B N N N N B B B B N N N N B B B B N N N N B B B B N N N N B B B B N N N N B B B B N N N N B B B B N N N N B B B B N N N N B B B B N N N N B B B B N N N N B B B B N N N N B B B B N N N N B B B B N N N N B", "substrate_atoms": 48, "positions_from_the_learned_potential_A": [[-0.13, -2.6, 7.01], [-2.07, -3.73, 9.22], [2.04, -3.88, 9.02], [-0.0, -5.06, 10.7], [-4.37, -5.05, 10.44], [-2.24, -6.35, 11.97], [0.05, -2.5, 12.05], [2.19, -3.79, 14.26], [-2.19, -3.79, 14.26], [-0.0, -5.05, 16.52], [-4.37, -5.05, 16.52], [-0.0, -2.52, 17.96], [-4.37, -2.52, 17.96], [-2.19, -3.79, 19.41], [-4.37, -7.57, 19.41], [-4.37, -5.05, 21.66], [-0.0, -5.05, 21.66], [-0.05, -2.54, 23.86], [-2.15, -6.25, 23.9], [-6.54, -3.76, 25.23], [-2.18, -3.77, 25.51], [0.15, -5.03, 26.81], [-4.48, -5.1, 26.73], [0.19, -2.46, 28.93], [2.06, -6.39, 7.01], [0.12, -7.51, 9.22], [-0.15, -0.09, 9.02], [-2.19, -1.27, 10.7], [-6.56, -1.27, 10.44], [-4.43, -2.56, 11.97], [2.24, -6.28, 12.05], [4.37, -7.57, 14.26], [-0.0, -7.57, 14.26], [-2.19, -1.26, 16.52], [-6.56, -1.26, 16.52], [2.19, -6.31, 17.96], [-2.19, -6.31, 17.96], [0.0, -7.57, 19.41], [-6.56, -3.79, 19.41], [-6.56, -1.26, 21.66], [-2.19, -1.26, 21.66], [2.18, -6.32, 23.83], [-4.3, -2.51, 23.9], [-4.35, -7.56, 25.25], [0.01, -7.57, 25.39], [-2.1, -1.14, 26.82], [-6.6, -1.29, 26.63], [2.28, -6.23, 28.84], [-2.54, -0.07, 48.99], [-2.55, -2.5, 48.99], [-0.44, -1.28, 48.99], [-1.14, -2.51, 48.8], [-1.13, -0.06, 48.8], [1.11, -3.81, 48.79], [-7.67, -1.29, 48.85], [-1.11, -0.02, 47.23], [-1.11, -2.56, 47.23], [-7.67, -1.29, 47.13], [1.06, -3.81, 47.23], [0.34, -2.55, 46.69], [-8.4, -0.02, 46.69], [-1.84, -1.29, 46.67], [2.53, -6.33, 46.69], [-8.4, -0.02, 45.12], [0.35, -2.55, 45.12], [2.53, -6.33, 45.12], [-1.84, -1.29, 45.12], [-2.57, -0.02, 44.59], [-2.57, -2.55, 44.59], [-0.38, -1.29, 44.59], [-0.38, -3.81, 44.59], [-2.57, -2.55, 43.03], [-2.57, -0.02, 43.03], [-0.38, -3.81, 43.03], [-0.38, -1.29, 43.03], [-1.11, -0.02, 42.5], [-1.11, -2.55, 42.5], [-7.67, -1.29, 42.5], [1.07, -3.81, 42.5], [-1.11, -2.55, 40.94], [-1.11, -0.02, 40.94], [1.07, -3.81, 40.94], [-7.67, -1.29, 40.94], [-8.4, -0.02, 40.41], [0.35, -2.55, 40.41], [2.53, -6.33, 40.41], [-1.84, -1.29, 40.41], [0.35, -2.55, 38.85], [-8.4, -0.02, 38.85], [-1.84, -1.29, 38.85], [2.53, -6.33, 38.85], [-2.57, -2.55, 38.32], [-2.57, -0.02, 38.32], [-0.38, -3.81, 38.32], [-0.38, -1.29, 38.32], [-2.57, -0.02, 36.76], [1.8, -5.07, 36.76], [-0.38, -1.29, 36.76], [-4.76, -6.33, 36.76], [-1.11, -2.55, 36.23], [-1.11, -0.02, 36.23], [1.07, -3.81, 36.23], [-7.67, -1.29, 36.23], [-1.11, -0.05, 34.65], [-1.15, -2.55, 34.7], [-7.67, -1.26, 34.7], [1.08, -3.83, 34.69], [0.34, -2.55, 34.28], [-8.39, -0.02, 34.09], [-1.83, -1.31, 34.15], [2.54, -6.34, 34.18], [-8.37, -0.03, 32.36], [0.32, -2.55, 32.86], [2.51, -6.44, 32.64], [-1.88, -1.32, 32.38], [-2.55, -0.03, 32.1], [1.89, -5.09, 32.04], [-0.32, -1.38, 32.02], [-4.78, -6.29, 32.03], [0.34, -2.54, 31.2], [-6.92, -2.59, 48.99], [1.83, -5.03, 48.99], [-4.81, -3.81, 48.99], [-5.51, -5.04, 48.8], [-5.51, -2.58, 48.8], [-3.26, -6.33, 48.79], [-3.3, -3.81, 48.85], [-5.48, -2.54, 47.23], [-5.48, -5.08, 47.23], [-3.3, -3.81, 47.13], [-3.31, -6.33, 47.23], [-4.03, -5.07, 46.69], [-4.03, -2.55, 46.69], [-6.22, -3.81, 46.67], [-6.21, -1.29, 46.69], [-4.03, -2.55, 45.12], [-4.03, -5.07, 45.12], [-6.21, -1.29, 45.12], [-6.21, -3.81, 45.12], [-6.94, -2.55, 44.59], [1.8, -5.07, 44.59], [-4.76, -3.81, 44.59], [-4.76, -6.33, 44.59], [1.8, -5.07, 43.03], [-6.94, -2.55, 43.03], [-4.76, -6.33, 43.03], [-4.76, -3.81, 43.03], [-5.48, -2.55, 42.5], [-5.48, -5.07, 42.5], [-3.3, -3.81, 42.5], [-3.3, -6.33, 42.5], [-5.48, -5.07, 40.94], [-5.48, -2.55, 40.94], [-3.3, -6.33, 40.94], [-3.3, -3.81, 40.94], [-4.03, -2.55, 40.41], [-4.03, -5.07, 40.41], [-6.21, -1.29, 40.41], [-6.21, -3.81, 40.41], [-4.03, -5.07, 38.85], [-4.03, -2.55, 38.85], [-6.21, -3.81, 38.85], [-6.21, -1.29, 38.85], [1.8, -5.07, 38.32], [-6.94, -2.55, 38.32], [-4.76, -6.33, 38.32], [-4.76, -3.81, 38.32], [-6.94, -2.55, 36.76], [-6.94, -0.02, 36.76], [-4.76, -3.81, 36.76], [-4.76, -1.29, 36.76], [-5.48, -5.07, 36.23], [-5.48, -2.55, 36.23], [-3.3, -6.33, 36.23], [-3.3, -3.81, 36.23], [-5.46, -2.54, 34.66], [-5.47, -5.07, 34.67], [-3.29, -3.79, 34.64], [-3.3, -6.34, 34.66], [-4.03, -5.07, 34.17], [-4.04, -2.55, 34.12], [-6.22, -3.8, 34.15], [-6.23, -1.29, 34.15], [-4.01, -2.55, 32.25], [-3.92, -5.06, 32.61], [-6.27, -1.32, 32.61], [-6.26, -3.78, 32.61], [-7.05, -2.55, 32.1], [-6.85, -0.0, 32.02], [-4.83, -3.88, 31.99], [-4.83, -1.23, 32.0], [-5.48, -5.12, 31.41], [-2.54, -5.12, 48.99], [-2.55, -7.55, 48.99], [-0.44, -6.33, 48.99], [-1.14, -7.56, 48.8], [-1.13, -5.11, 48.8], [-3.26, -1.29, 48.79], [1.07, -6.33, 48.85], [-1.11, -5.06, 47.23], [-5.48, -0.03, 47.23], [1.07, -6.33, 47.13], [-3.31, -1.29, 47.23], [-4.03, -0.02, 46.69], [0.34, -5.07, 46.69], [-1.84, -6.33, 46.67], [-1.84, -3.81, 46.69], [0.35, -5.07, 45.12], [-4.03, -0.02, 45.12], [-1.84, -3.81, 45.12], [-1.84, -6.33, 45.12], [-2.57, -5.07, 44.59], [-6.94, -0.02, 44.59], [-0.38, -6.33, 44.59], [-4.76, -1.29, 44.59], [-6.94, -0.02, 43.03], [-2.57, -5.07, 43.03], [-4.76, -1.29, 43.03], [-0.38, -6.33, 43.03], [-1.11, -5.07, 42.5], [-5.48, -0.02, 42.5], [1.07, -6.33, 42.5], [-3.3, -1.29, 42.5], [-5.48, -0.02, 40.94], [-1.11, -5.07, 40.94], [-3.3, -1.29, 40.94], [1.07, -6.33, 40.94], [0.35, -5.07, 40.41], [-4.03, -0.02, 40.41], [-1.84, -3.81, 40.41], [-1.84, -6.33, 40.41], [-4.03, -0.02, 38.85], [0.35, -5.07, 38.85], [-1.84, -6.33, 38.85], [-1.84, -3.81, 38.85], [-6.94, -0.02, 38.32], [-2.57, -5.07, 38.32], [-4.76, -1.29, 38.32], [-0.38, -6.33, 38.32], [-2.57, -5.07, 36.76], [-2.57, -2.55, 36.76], [-0.38, -6.33, 36.76], [-0.38, -3.81, 36.76], [-5.48, -0.02, 36.23], [-1.11, -5.07, 36.23], [-3.3, -1.29, 36.23], [1.07, -6.33, 36.23], [-1.11, -5.04, 34.65], [-5.48, -0.02, 34.67], [1.07, -6.33, 34.67], [-3.29, -1.31, 34.64], [-4.03, -0.03, 34.17], [0.35, -5.07, 34.09], [-1.84, -6.33, 34.17], [-1.83, -3.79, 34.15], [0.38, -5.07, 32.37], [-3.92, -0.03, 32.62], [-1.87, -3.77, 32.38], [-1.87, -6.22, 32.63], [-2.55, -5.06, 32.09], [-2.6, -2.55, 31.98], [-0.4, -6.37, 32.02], [-0.32, -3.72, 32.0], [-1.09, -7.55, 31.43]], "relaxed_positions_A": [[-0.13, -2.6, 7.01], [-2.07, -3.73, 9.22], [2.04, -3.88, 9.02], [-0.0, -5.06, 10.7], [-4.37, -5.05, 10.44], [-2.24, -6.35, 11.97], [0.05, -2.5, 12.05], [2.19, -3.79, 14.26], [-2.19, -3.79, 14.26], [0.0, -5.05, 16.52], [-4.37, -5.05, 16.52], [0.0, -2.52, 17.96], [-4.37, -2.52, 17.96], [-2.19, -3.79, 19.41], [-4.37, -7.57, 19.41], [-4.37, -5.05, 21.66], [0.0, -5.05, 21.66], [-0.01, -2.56, 23.89], [-2.13, -6.29, 23.93], [-6.51, -3.79, 25.25], [-2.15, -3.8, 25.49], [0.17, -5.05, 26.84], [-4.44, -5.12, 26.74], [0.25, -2.49, 28.88], [2.06, -6.39, 7.01], [0.12, -7.51, 9.22], [-0.15, -0.09, 9.02], [-2.19, -1.27, 10.7], [-6.56, -1.27, 10.44], [-4.43, -2.56, 11.97], [2.24, -6.28, 12.05], [4.37, -7.57, 14.26], [0.0, -7.57, 14.26], [-2.19, -1.26, 16.52], [-6.56, -1.26, 16.52], [2.19, -6.31, 17.96], [-2.19, -6.31, 17.96], [0.0, -7.57, 19.41], [-6.56, -3.79, 19.41], [-6.56, -1.26, 21.66], [-2.19, -1.26, 21.66], [2.2, -6.34, 23.87], [-4.29, -2.53, 23.93], [-4.32, -7.59, 25.26], [0.04, -7.59, 25.4], [-2.07, -1.19, 26.86], [-6.56, -1.31, 26.66], [2.29, -6.3, 28.79], [-2.6, -0.05, 48.98], [-2.6, -2.48, 48.98], [-0.5, -1.27, 48.99], [-1.19, -2.49, 48.79], [-1.19, -0.04, 48.79], [1.06, -3.79, 48.79], [-7.73, -1.27, 48.85], [-1.17, 0.0, 47.22], [-1.17, -2.54, 47.23], [-7.73, -1.27, 47.12], [1.0, -3.79, 47.23], [0.28, -2.53, 46.69], [-8.46, -0.0, 46.69], [-1.9, -1.27, 46.67], [2.47, -6.32, 46.69], [-8.46, -0.0, 45.11], [0.29, -2.53, 45.11], [2.47, -6.31, 45.11], [-1.9, -1.27, 45.11], [-2.63, -0.0, 44.59], [-2.63, -2.53, 44.59], [-0.44, -1.27, 44.59], [-0.44, -3.79, 44.59], [-2.63, -2.53, 43.02], [-2.63, -0.0, 43.02], [-0.44, -3.79, 43.02], [-0.44, -1.27, 43.02], [-1.17, -0.0, 42.5], [-1.17, -2.53, 42.5], [-7.73, -1.27, 42.5], [1.02, -3.79, 42.5], [-1.17, -2.53, 40.93], [-1.17, -0.0, 40.93], [1.02, -3.79, 40.93], [-7.73, -1.27, 40.93], [-8.46, -0.0, 40.41], [0.29, -2.53, 40.41], [2.47, -6.31, 40.41], [-1.9, -1.27, 40.41], [0.29, -2.53, 38.84], [-8.46, -0.0, 38.84], [-1.9, -1.27, 38.84], [2.47, -6.31, 38.84], [-2.63, -2.53, 38.32], [-2.63, -0.0, 38.32], [-0.44, -3.79, 38.32], [-0.44, -1.27, 38.32], [-2.63, -0.0, 36.75], [1.74, -5.05, 36.75], [-0.44, -1.27, 36.75], [-4.81, -6.31, 36.75], [-1.17, -2.53, 36.23], [-1.17, -0.0, 36.23], [1.02, -3.79, 36.23], [-7.73, -1.27, 36.23], [-1.17, -0.03, 34.65], [-1.21, -2.53, 34.69], [-7.73, -1.24, 34.69], [1.02, -3.81, 34.69], [0.28, -2.53, 34.27], [-8.45, -0.0, 34.08], [-1.89, -1.28, 34.14], [2.48, -6.32, 34.16], [-8.44, -0.01, 32.39], [0.26, -2.53, 32.85], [2.44, -6.44, 32.63], [-1.94, -1.31, 32.41], [-2.61, -0.02, 32.08], [1.82, -5.07, 32.02], [-0.38, -1.35, 32.01], [-4.83, -6.27, 32.02], [0.28, -2.52, 31.23], [-6.97, -2.58, 48.98], [1.77, -5.01, 48.98], [-4.87, -3.79, 48.99], [-5.57, -5.02, 48.79], [-5.56, -2.56, 48.79], [-3.32, -6.32, 48.79], [-3.36, -3.79, 48.85], [-5.54, -2.52, 47.22], [-5.54, -5.06, 47.23], [-3.36, -3.79, 47.12], [-3.37, -6.32, 47.23], [-4.09, -5.05, 46.69], [-4.09, -2.53, 46.69], [-6.27, -3.79, 46.67], [-6.27, -1.27, 46.69], [-4.08, -2.53, 45.11], [-4.08, -5.05, 45.11], [-6.27, -1.27, 45.11], [-6.27, -3.79, 45.11], [-7.0, -2.53, 44.59], [1.74, -5.05, 44.59], [-4.81, -3.79, 44.59], [-4.81, -6.31, 44.59], [1.74, -5.05, 43.02], [-7.0, -2.53, 43.02], [-4.81, -6.31, 43.02], [-4.81, -3.79, 43.02], [-5.54, -2.53, 42.5], [-5.54, -5.05, 42.5], [-3.36, -3.79, 42.5], [-3.36, -6.31, 42.5], [-5.54, -5.05, 40.93], [-5.54, -2.53, 40.93], [-3.36, -6.31, 40.93], [-3.36, -3.79, 40.93], [-4.08, -2.53, 40.41], [-4.08, -5.05, 40.41], [-6.27, -1.27, 40.41], [-6.27, -3.79, 40.41], [-4.08, -5.05, 38.84], [-4.08, -2.53, 38.84], [-6.27, -3.79, 38.84], [-6.27, -1.27, 38.84], [1.74, -5.05, 38.32], [-7.0, -2.53, 38.32], [-4.81, -6.31, 38.32], [-4.81, -3.79, 38.32], [-7.0, -2.53, 36.75], [-7.0, -0.0, 36.75], [-4.81, -3.79, 36.75], [-4.81, -1.27, 36.75], [-5.54, -5.05, 36.23], [-5.54, -2.53, 36.23], [-3.36, -6.31, 36.23], [-3.36, -3.79, 36.23], [-5.53, -2.53, 34.66], [-5.54, -5.06, 34.67], [-3.34, -3.77, 34.64], [-3.36, -6.31, 34.66], [-4.08, -5.05, 34.15], [-4.11, -2.53, 34.09], [-6.28, -3.78, 34.15], [-6.28, -1.27, 34.15], [-4.06, -2.53, 32.35], [-3.97, -5.04, 32.61], [-6.33, -1.31, 32.61], [-6.33, -3.75, 32.61], [-7.11, -2.53, 32.1], [-6.92, 0.01, 32.0], [-4.89, -3.85, 31.99], [-4.89, -1.21, 31.99], [-5.53, -5.09, 31.48], [-2.6, -5.1, 48.98], [-2.6, -7.53, 48.98], [-0.5, -6.31, 48.99], [-1.19, -7.54, 48.79], [-1.19, -5.09, 48.79], [-3.32, -1.27, 48.79], [1.01, -6.32, 48.85], [-1.17, -5.04, 47.22], [-5.54, -0.01, 47.23], [1.02, -6.32, 47.12], [-3.37, -1.27, 47.23], [-4.09, -0.01, 46.69], [0.29, -5.05, 46.69], [-1.9, -6.32, 46.67], [-1.9, -3.79, 46.69], [0.29, -5.05, 45.11], [-4.08, -0.0, 45.11], [-1.9, -3.79, 45.11], [-1.9, -6.31, 45.11], [-2.63, -5.05, 44.59], [-7.0, -0.0, 44.59], [-0.44, -6.31, 44.59], [-4.81, -1.27, 44.59], [-7.0, -0.0, 43.02], [-2.63, -5.05, 43.02], [-4.81, -1.27, 43.02], [-0.44, -6.31, 43.02], [-1.17, -5.05, 42.5], [-5.54, -0.0, 42.5], [1.02, -6.31, 42.5], [-3.36, -1.27, 42.5], [-5.54, -0.0, 40.93], [-1.17, -5.05, 40.93], [-3.36, -1.27, 40.93], [1.02, -6.31, 40.93], [0.29, -5.05, 40.41], [-4.08, -0.0, 40.41], [-1.9, -3.79, 40.41], [-1.9, -6.31, 40.41], [-4.08, -0.0, 38.84], [0.29, -5.05, 38.84], [-1.9, -6.31, 38.84], [-1.9, -3.79, 38.84], [-7.0, -0.0, 38.32], [-2.63, -5.05, 38.32], [-4.81, -1.27, 38.32], [-0.44, -6.31, 38.32], [-2.63, -5.05, 36.75], [-2.63, -2.53, 36.75], [-0.44, -6.31, 36.75], [-0.44, -3.79, 36.75], [-5.54, -0.0, 36.23], [-1.17, -5.05, 36.23], [-3.36, -1.27, 36.23], [1.02, -6.31, 36.23], [-1.17, -5.03, 34.64], [-5.54, 0.0, 34.66], [1.01, -6.31, 34.66], [-3.35, -1.29, 34.64], [-4.08, -0.01, 34.15], [0.29, -5.05, 34.08], [-1.9, -6.31, 34.15], [-1.89, -3.78, 34.13], [0.31, -5.04, 32.39], [-3.97, -0.02, 32.61], [-1.94, -3.75, 32.4], [-1.93, -6.19, 32.62], [-2.62, -5.03, 32.07], [-2.65, -2.53, 31.96], [-0.46, -6.35, 32.01], [-0.38, -3.7, 32.01], [-1.15, -7.54, 31.5]], "largest_force_eV_per_A": 0.05}, "notes_on_the_results": {"warnings": ["Ca₂AsI's bare levels, and so the dipole, are those of its partly filled plane, and may be far from a real surface's. So may the line-up, where the crystals hardly bond.", "The slab of BN carries a field, by which its levels are put 0.33 eV higher at the interface than in its middle. The values are less sure for that.", "Alone, the slab of BN has states deep in its gap, as a face that isn't fully reconstructed does. Its bare levels, the dipole and the work may therefore be far from a real surface's, and so may the line-up where the crystals hardly bond.", "The joined cell has next to no gap in r²SCAN, so the offsets depend on how the states there are filled.", "The joined cell has rearranged, moving an atom of B in BN by 1.8 Å, and another search could end elsewhere.", "Alone, the slab of BN has rearranged, moving an atom of B by 1.8 Å, much as in the joined cell. Its bare levels are that slab's, and the work is measured against it."]}, "run_times": ["structure search with the learned potential PET-MAD and D3 (264 atoms): 1,198 s on 16 vCPUs (AMD EPYC).", "r²SCAN+rVV10 potentials and edges of a bulk crystal in our DFT code, 2 runs (2 to 4 atoms): 5 to 8 s each on 16 vCPUs (AMD EPYC).", "HSE06 band edges of a bulk crystal in our DFT code, 2 runs (2 to 4 atoms): 6 to 9 s each on 16 vCPUs (AMD EPYC).", "r²SCAN+rVV10 relaxation of a slab in our DFT code, 7 runs (48 to 264 atoms): 52 to 2,214 s each on 16 vCPUs (AMD EPYC, Intel Xeon).", "r²SCAN+rVV10 single point of a slab in our DFT code, 5 runs (48 to 264 atoms): 84 to 657 s each on 16 vCPUs (Intel Xeon)."]}